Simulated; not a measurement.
{"formula": "BaCu8Zn4", "space_group": "I4/mmm", "property": "plasma frequency and Fermi velocity", "method": {"name": "r²SCAN", "program": "The DFT code and BoltzTraP2 26.3.1", "known_error": "In our tests on 28 metals, its plasma frequencies missed the measured ones by 13% in the median and were mostly too high, most of all in the magnets Fe and FeSn, at 1.7 and 2.6 times the measured."}, "notes": ["BoltzTraP2 interpolated the bands from 1739 irreducible k-points. The sums over the Fermi surface are at 300 K, without spin–orbit coupling. The plasma frequency is Drude's, unscreened. All electrons are taken to have one mean free path λ, which isn't calculated. Correlations that make electrons heavier are left out."], "values": {"plasma_frequency_eV": 5.36, "rms_fermi_velocity_1e5_m_per_s": 5.88, "resistivity_times_mean_free_path_1e-16_ohm_m2": 11.4, "lowest_plasma_frequency_eV": 5.13, "highest_plasma_frequency_eV": 5.47, "resistivity_times_mean_free_path_along_best_axis_1e-16_ohm_m2": 11.1, "resistivity_times_mean_free_path_along_worst_axis_1e-16_ohm_m2": 12.0}, "structure": {"cell": {"a": 8.953, "c": 4.852}, "sites": [["Ba", "2a", 0, 0, 0], ["Cu", "8i", 0.359, 0, 0], ["Cu", "8j", 0.2385, 0.5, 0], ["Zn", "8f", 0.25, 0.25, 0.25]], "relaxed_in": "r²SCAN", "starting_structure": "a guess, made by putting other elements into a known structure and scaling its cell"}, "ground_state": {"method": "r²SCAN", "program": "dft", "energy_above_hull_meV_per_atom": 108, "magnetic_order": "none"}, "notes_on_the_results": {"notes": ["The plasma frequency is 5.47 eV in the ab plane and 5.13 along c, with a root mean square of 5.36. On their own k-mesh, these sums have 0.47 states per eV and atom at the Fermi level.", "The resistivity times λ is 11.1 × 10⁻¹⁶ Ω m² in the ab plane and 12.0 along c, with a harmonic mean of 11.4."]}, "run_times": {"this_property": ["r²SCAN single point with band energies (13 atoms, 256 k-points, bands at 46 k-points): 1.7 min on 4 vCPUs (Intel Xeon).", "r²SCAN single point with band energies, 10 runs (13 atoms, 256 k-points): from 12 s (bands at 120 k-points) to 50 s (bands at 707 k-points) on 16 vCPUs (AMD EPYC), summing to 4.5 min.", "BoltzTraP2, band interpolation and Boltzmann transport, 5 runs (13 atoms, 7 bands): from 6 s (46 irreducible k-points) to 24 s (1,739 irreducible k-points) on 4 vCPUs (AMD EPYC), summing to 60 s.", "Together these used 82 vCPU-minutes."]}}